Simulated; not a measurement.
{"material": "P6₃/mmc Sc₂O₂S(0001) on Immm Na₂PtO₂(011)", "family": "junctions of semiconductors and insulators", "design": {"substrate": "Na2PtO2", "film": "Sc2O2S", "fit": 1}, "method": "One abrupt interface between two stoichiometric slabs in vacuum, at 0 K, with the film strained to the substrate. Each crystal was relaxed beforehand in r²SCAN+rVV10 in VASP. The learned potential PET-MAD ranked its faces and endings, and with D3 chose the arrangement, and but for a ferromagnet set the film's thinning and inner displacements and each slab's far face, which DFT holds as they are. r²SCAN+rVV10 in our DFT code (PAW, 480 eV, dipole correction) relaxed up to 6 Å on each side of the interface, and the same atoms of each slab alone, for up to three pairs of endings. The values are those of the pair with the highest work of separation less what its two cuts cost in the potential. Band edges are those of the unstrained bulk crystals in HSE06, plus any spin–orbit shift from r²SCAN in VASP, lined up by the atoms' potentials in each slab's middle, and followed to the interface along any field there.", "check_against_measurements": {"summary": "The valence offsets were compared with published measurements on 103 pairs, whatever face was measured, and the conduction offsets on 40, many of them derived from measured gaps. They were 0.91 and 0.93 eV off (root mean square). Half of the valence offsets were within 0.38 eV, but 19 missed by over 1 eV, and the worst by 3.9 eV. Sorted afterwards, those with a face that is said to be made neutral by a partly filled plane, or with a warning of a field, did no better than predicting no change, and those with a gap of over 6 eV were about 1.2 eV off. The work and the dipole are unchecked. About a fifth of the library was added after this comparison: most of its magnets, ordered alloys and semimetals, every crystal of over 24 atoms, and those with Pr, Nd or a noble gas.", "properties": {"valence offset": {"bar": "missed, with a mean error in a change of 0.92 eV, against a bar of 0.35 and 1.76 for predicting no change", "least_change_taken_as_resolved": "0.95 eV"}, "conduction offset": {"bar": "missed, with a mean error in a change of 0.70 eV, against a bar of 0.35 and 1.42 for predicting no change", "least_change_taken_as_resolved": "0.95 eV"}}}, "known_limit": "Our DFT code often warns that a k-mesh, which is shifted off Γ, lacks the crystal's symmetry. For 107 bulk crystals with that warning, the HSE06 gaps were within 0.1 eV of VASP's. Its effect on the slabs is untested.", "warnings": ["Nothing tests whether the two crystals would react, or whether this interface could be grown. Other faces, endings or oxygen contents can give very different values."], "substrate": {"formula": "Na2PtO2", "space_group": "Immm", "lattice_lengths_A": [3.136, 4.539, 9.351], "face": "(011)", "cells_in_the_ending": 1, "outer_planes_before_relaxing": "Na, O at 0.7 Å, Pt at 1.3 Å, O at 1.9 Å", "hse06_gap_eV": 3.19, "spin_orbit_coupling_included": true, "bare_ionisation_energy_eV": 3.05, "bare_electron_affinity_eV": -0.14}, "film": {"formula": "Sc2O2S", "space_group": "P6_3/mmc", "lattice_lengths_A": [3.527, 3.527, 12.538], "face": "(0001)", "cells_in_the_ending": 1, "outer_planes_before_relaxing": "O, Sc at 0.5 Å, S at 2.3 Å", "hse06_gap_eV": 3.24, "spin_orbit_coupling_included": false, "bare_ionisation_energy_eV": 5.98, "bare_electron_affinity_eV": 2.74}, "fit": "6 cells of Sc₂O₂S(0001) on 4 of Na₂PtO₂(011), with [11-20] along [3-11], in 65.2 Å² and 190 atoms; the film is strained by +2.6% and −1.7% in the plane and −0.2% along its normal", "values": {"valence_offset_eV": -0.81, "conduction_offset_eV": -0.75, "work_of_separation_J_per_m2": 0.63, "shortest_distance_across_A": 2.08, "interface_dipole_eV": 2.12, "alignment": "staggered (type II), with the lower conduction edge in Sc₂O₂S and the higher valence edge in Na₂PtO₂"}, "standard_errors": {}, "definitions": {"valence_offset_eV": "The film's valence edge less the substrate's.", "conduction_offset_eV": "The film's conduction edge less the substrate's.", "work_of_separation_J_per_m2": "The energy to part the interface into two relaxed slabs, with the film still strained.", "shortest_distance_across_A": "The shortest distance between an atom of the substrate and one of the film.", "interface_dipole_eV": "How far joining raises the film's levels against the substrate's, from where a common vacuum level puts them."}, "search": ["the learned potential PET-MAD, with D3's dispersion, relaxed 32 placings, and has a work of separation of 0.82 J/m² for this one", "Na₂PtO₂ ends, before relaxing and in one cell of its face, in Na, O at 0.7 Å, Pt at 1.3 Å, O at 1.9 Å", "Sc₂O₂S ends, before relaxing and in one cell of its face, in O, Sc at 0.5 Å, S at 2.3 Å"], "other_endings": [], "bonding": "shortest distance across 2.08 Å (Sc–O, the film's atom first); contacts within 1.17 times their covalent radii and 0.7 Å of both atoms' shortest: Sc–O 1.5 per nm² at 2.08 Å, O–Na 6.1 per nm² at 2.23–2.51 Å, Sc–Na 1.5 per nm² at 3.21 Å", "structure": {"cell_A": [[-4.704, 5.197, 0.0], [-7.84, -5.197, 0.0], [0.0, 0.0, 51.2]], "symbols": "Na O Pt O Na Na O Pt O Na Na O Pt O Na Na O Pt O Na Na O Pt O Na Na O Pt O Na Na O Pt O Na Na O Pt O Na Na O Pt O Na Na O Pt O Na Na O Pt O Na Na O Pt O Na Na O Pt O Na Na O Pt O Na Na O Pt O Na Na O Pt O Na Na O Pt O Na Na O Pt O Na Na O Pt O Na Na O Pt O Na O Sc S Sc O O Sc S Sc O O Sc S Sc O O Sc S Sc O O Sc S Sc O O Sc S Sc O O Sc S Sc O O Sc S Sc O O Sc S Sc O O Sc S Sc O O Sc S Sc O O Sc S Sc O O Sc S Sc O O Sc S Sc O O Sc S Sc O O Sc S Sc O O Sc S Sc O O Sc S Sc O", "substrate_atoms": 100, "positions_from_the_learned_potential_A": [[-7.84, 0.01, 6.51], [-9.41, 1.51, 7.13], [-7.84, 2.68, 7.74], [-4.71, -1.33, 8.32], [-9.42, 0.24, 9.08], [-4.71, -1.99, 10.51], [-3.14, -0.44, 11.25], [-7.84, 0.75, 11.83], [-9.41, 1.94, 12.41], [-3.14, -1.72, 13.15], [-9.41, 1.24, 14.59], [-7.84, 2.77, 15.33], [-4.7, -1.23, 15.91], [-3.14, -0.04, 16.49], [-7.84, 1.49, 17.24], [-3.14, -0.74, 18.67], [-7.84, 0.79, 19.42], [-9.41, 1.98, 20.0], [-3.14, -2.04, 20.57], [-4.7, -0.47, 21.32], [-7.81, 2.49, 22.76], [-4.68, -1.13, 23.48], [-9.39, 0.04, 24.02], [-7.83, 1.19, 24.67], [-4.67, -2.47, 25.29], [-4.7, 0.01, 6.51], [-6.27, 1.51, 7.13], [-4.71, 2.68, 7.74], [-6.28, 3.87, 8.32], [-6.28, 0.24, 9.08], [-6.27, 3.2, 10.51], [-4.7, 4.75, 11.25], [-4.7, 0.75, 11.83], [-6.27, 1.94, 12.41], [-4.7, 3.47, 13.15], [-6.27, 1.24, 14.59], [-4.7, 2.77, 15.33], [-6.27, 3.96, 15.91], [-4.7, 5.16, 16.49], [-4.7, 1.49, 17.24], [-4.7, 4.45, 18.67], [-4.7, 0.79, 19.42], [-6.27, 1.98, 20.0], [-4.7, 3.16, 20.57], [-1.56, -0.47, 21.33], [-4.69, 2.5, 22.77], [-6.26, 4.05, 23.5], [-6.25, 0.05, 24.05], [-4.69, 1.2, 24.66], [-6.27, 2.72, 25.4], [-1.57, 0.01, 6.51], [-3.14, 1.51, 7.13], [-9.41, -2.52, 7.74], [-10.98, -1.33, 8.32], [-3.14, 0.24, 9.08], [-3.14, 3.2, 10.51], [-9.41, -0.44, 11.25], [-1.57, 0.75, 11.83], [-3.14, 1.94, 12.41], [-9.41, -1.72, 13.15], [-3.14, 1.24, 14.59], [-9.41, -2.42, 15.33], [-10.98, -1.23, 15.91], [-9.41, -0.04, 16.49], [-1.57, 1.49, 17.24], [-9.41, -0.74, 18.67], [-1.57, 0.79, 19.42], [-3.14, 1.98, 20.0], [-9.41, -2.04, 20.56], [-10.97, -0.48, 21.33], [-9.39, -2.7, 22.75], [-10.95, -1.17, 23.5], [-3.11, 0.05, 24.06], [-1.53, 1.2, 24.63], [-3.12, 2.67, 25.38], [-10.98, 0.01, 6.51], [-7.84, -3.69, 7.13], [-6.27, -2.52, 7.74], [-7.84, -1.33, 8.32], [-7.85, -4.96, 9.08], [-7.84, -1.99, 10.51], [-6.27, -0.44, 11.25], [-10.98, 0.75, 11.83], [-7.84, -3.26, 12.41], [-6.27, -1.72, 13.15], [-7.84, -3.96, 14.59], [-6.27, -2.42, 15.33], [-7.84, -1.23, 15.91], [-6.27, -0.04, 16.49], [-6.27, -3.7, 17.24], [-6.27, -0.74, 18.67], [-10.98, 0.79, 19.42], [-7.84, -3.22, 20.0], [-6.27, -2.03, 20.56], [-7.84, -0.47, 21.32], [-6.24, -2.7, 22.75], [-7.81, -1.14, 23.47], [-7.81, -5.16, 24.03], [-6.24, -4.01, 24.65], [-7.79, -2.49, 25.28], [-2.95, 1.54, 44.69], [-4.87, 2.12, 44.12], [-4.43, 0.1, 42.34], [-4.88, 2.12, 40.55], [-2.94, 1.54, 40.04], [-4.91, 2.13, 38.42], [-2.97, 1.55, 37.9], [-4.46, 0.11, 36.1], [-2.97, 1.55, 34.31], [-4.91, 2.13, 33.79], [-2.93, 1.54, 32.15], [-4.88, 2.13, 31.69], [-4.4, 0.08, 29.85], [-4.87, 2.1, 28.19], [-2.94, 1.63, 27.52], [-7.39, -2.79, 44.69], [-9.31, -2.21, 44.12], [-1.03, 0.97, 42.34], [-9.32, -2.21, 40.55], [-7.38, -2.79, 40.04], [-9.35, -2.2, 38.42], [-7.41, -2.78, 37.9], [-1.06, 0.97, 36.1], [-7.41, -2.78, 34.31], [-9.35, -2.2, 33.79], [-7.38, -2.79, 32.15], [-9.33, -2.2, 31.69], [-1.01, 0.93, 29.81], [-9.31, -2.19, 28.23], [-7.38, -2.71, 27.48], [-3.99, -1.92, 44.69], [-5.92, -1.34, 44.12], [-5.48, -3.36, 42.34], [-5.92, -1.34, 40.55], [-3.98, -1.93, 40.04], [-5.95, -1.33, 38.42], [-4.01, -1.92, 37.9], [-5.5, -3.36, 36.1], [-4.01, -1.92, 34.31], [-5.95, -1.33, 33.79], [-3.99, -1.93, 32.15], [-5.93, -1.35, 31.69], [-5.48, -3.38, 29.81], [-5.91, -1.3, 28.16], [-4.0, -1.93, 27.42], [-5.3, 4.14, 44.69], [-2.52, -0.48, 44.12], [-6.78, 2.7, 42.34], [-2.52, -0.48, 40.55], [-5.29, 4.14, 40.04], [-2.56, -0.47, 38.42], [-5.32, 4.15, 37.9], [-6.81, 2.71, 36.1], [-5.32, 4.15, 34.31], [-2.56, -0.47, 33.79], [-5.29, 4.14, 32.16], [-2.53, -0.48, 31.68], [-6.81, 2.71, 29.85], [-2.51, -0.44, 28.03], [-5.34, 4.04, 27.4], [-9.74, -0.19, 44.69], [-11.67, 0.39, 44.12], [-3.39, 3.57, 42.34], [-11.67, 0.39, 40.55], [-9.73, -0.19, 40.04], [-11.7, 0.4, 38.42], [-9.76, -0.18, 37.9], [-3.41, 3.57, 36.1], [-9.76, -0.18, 34.31], [-11.7, 0.4, 33.79], [-9.73, -0.19, 32.15], [-11.67, 0.39, 31.67], [-3.41, 3.59, 29.87], [-11.65, 0.39, 27.98], [-9.75, -0.25, 27.5], [-6.35, 0.67, 44.69], [-8.27, 1.25, 44.12], [-7.83, -0.77, 42.34], [-8.27, 1.26, 40.55], [-6.33, 0.67, 40.04], [-8.31, 1.27, 38.42], [-6.37, 0.68, 37.9], [-7.85, -0.76, 36.1], [-6.37, 0.68, 34.31], [-8.31, 1.27, 33.79], [-6.33, 0.67, 32.15], [-8.28, 1.26, 31.68], [-7.82, -0.76, 29.88], [-8.26, 1.22, 28.08], [-6.33, 0.7, 27.55]], "relaxed_positions_A": [[-7.84, 0.01, 6.51], [-9.41, 1.51, 7.13], [-7.84, 2.68, 7.74], [-4.71, -1.33, 8.32], [-9.42, 0.24, 9.08], [-4.71, -1.99, 10.51], [-3.14, -0.44, 11.25], [-7.84, 0.75, 11.83], [-9.41, 1.94, 12.41], [-3.14, -1.72, 13.15], [-9.41, 1.24, 14.59], [-7.84, 2.77, 15.33], [-4.7, -1.23, 15.91], [-3.14, -0.04, 16.49], [-7.84, 1.49, 17.24], [-3.14, -0.74, 18.67], [-7.84, 0.79, 19.42], [-9.41, 1.98, 20.0], [-3.14, -2.03, 20.58], [-4.71, -0.48, 21.32], [-7.84, 2.44, 22.76], [-4.75, -1.19, 23.46], [-9.45, -0.02, 24.19], [-7.88, 1.17, 24.73], [-4.67, -2.44, 25.31], [-4.7, 0.01, 6.51], [-6.27, 1.51, 7.13], [-4.71, 2.68, 7.74], [-6.28, 3.87, 8.32], [-6.28, 0.24, 9.08], [-6.27, 3.2, 10.51], [-4.7, 4.75, 11.25], [-4.7, 0.75, 11.83], [-6.27, 1.94, 12.41], [-4.7, 3.47, 13.15], [-6.27, 1.24, 14.59], [-4.7, 2.77, 15.33], [-6.27, 3.96, 15.91], [-4.7, 5.16, 16.49], [-4.7, 1.49, 17.24], [-4.7, 4.45, 18.67], [-4.7, 0.79, 19.42], [-6.27, 1.98, 20.0], [-4.7, 3.17, 20.58], [-1.58, -0.49, 21.31], [-4.73, 2.44, 22.76], [-6.25, 4.04, 23.48], [-6.32, 0.01, 24.07], [-4.75, 1.13, 24.66], [-6.31, 2.68, 25.42], [-1.57, 0.01, 6.51], [-3.14, 1.51, 7.13], [-9.41, -2.52, 7.74], [-10.98, -1.33, 8.32], [-3.14, 0.24, 9.08], [-3.14, 3.2, 10.51], [-9.41, -0.44, 11.25], [-1.57, 0.75, 11.83], [-3.14, 1.94, 12.41], [-9.41, -1.72, 13.15], [-3.14, 1.24, 14.59], [-9.41, -2.42, 15.33], [-10.98, -1.23, 15.91], [-9.41, -0.04, 16.49], [-1.57, 1.49, 17.24], [-9.41, -0.74, 18.67], [-1.57, 0.79, 19.42], [-3.14, 1.98, 20.0], [-9.41, -2.03, 20.57], [-10.97, -0.49, 21.38], [-9.48, -2.74, 22.74], [-11.01, -1.23, 23.64], [-3.17, -0.0, 24.06], [-1.59, 1.17, 24.66], [-3.18, 2.54, 25.41], [-10.98, 0.01, 6.51], [-7.84, -3.69, 7.13], [-6.27, -2.52, 7.74], [-7.84, -1.33, 8.32], [-7.85, -4.96, 9.08], [-7.84, -1.99, 10.51], [-6.27, -0.44, 11.25], [-10.98, 0.75, 11.83], [-7.84, -3.26, 12.41], [-6.27, -1.72, 13.15], [-7.84, -3.96, 14.59], [-6.27, -2.42, 15.33], [-7.84, -1.23, 15.91], [-6.27, -0.04, 16.49], [-6.27, -3.7, 17.24], [-6.27, -0.74, 18.67], [-10.98, 0.79, 19.42], [-7.84, -3.22, 20.0], [-6.27, -2.04, 20.58], [-7.84, -0.47, 21.29], [-6.3, -2.76, 22.76], [-7.93, -1.11, 23.41], [-7.88, -5.24, 24.23], [-6.32, -4.19, 25.15], [-7.91, -2.37, 25.24], [-2.85, 1.54, 44.65], [-4.78, 2.12, 44.08], [-4.34, 0.1, 42.3], [-4.78, 2.12, 40.51], [-2.84, 1.54, 40.0], [-4.81, 2.13, 38.38], [-2.87, 1.55, 37.86], [-4.36, 0.11, 36.06], [-2.87, 1.55, 34.27], [-4.81, 2.13, 33.75], [-2.84, 1.52, 32.14], [-4.77, 2.13, 31.63], [-4.31, 0.08, 29.82], [-4.77, 2.11, 28.18], [-2.84, 1.61, 27.51], [-7.29, -2.79, 44.65], [-9.22, -2.21, 44.08], [-0.94, 0.97, 42.3], [-9.22, -2.21, 40.51], [-7.28, -2.79, 40.0], [-9.25, -2.2, 38.38], [-7.32, -2.78, 37.86], [-0.96, 0.97, 36.06], [-7.32, -2.78, 34.27], [-9.26, -2.2, 33.75], [-7.29, -2.79, 32.12], [-9.24, -2.22, 31.63], [-0.91, 0.93, 29.77], [-9.23, -2.2, 28.21], [-7.3, -2.66, 27.37], [-3.9, -1.93, 44.65], [-5.82, -1.35, 44.08], [-5.38, -3.37, 42.3], [-5.82, -1.34, 40.51], [-3.88, -1.93, 40.0], [-5.86, -1.33, 38.38], [-3.92, -1.92, 37.86], [-5.41, -3.36, 36.06], [-3.92, -1.92, 34.27], [-5.86, -1.33, 33.75], [-3.88, -1.92, 32.14], [-5.82, -1.36, 31.63], [-5.37, -3.35, 29.81], [-5.81, -1.3, 28.13], [-3.9, -1.94, 27.4], [-5.2, 4.14, 44.65], [-2.42, -0.48, 44.08], [-6.69, 2.7, 42.3], [-2.43, -0.48, 40.51], [-5.19, 4.14, 40.0], [-2.46, -0.47, 38.38], [-5.22, 4.15, 37.86], [-6.71, 2.71, 36.06], [-5.22, 4.15, 34.27], [-2.46, -0.47, 33.75], [-5.2, 4.14, 32.13], [-2.41, -0.47, 31.62], [-6.7, 2.72, 29.81], [-2.38, -0.44, 28.02], [-5.25, 4.0, 27.27], [-9.65, -0.19, 44.65], [-11.57, 0.39, 44.08], [-3.29, 3.56, 42.3], [-11.57, 0.39, 40.51], [-9.63, -0.2, 40.0], [-11.61, 0.4, 38.38], [-9.67, -0.19, 37.86], [-3.32, 3.57, 36.06], [-9.67, -0.19, 34.27], [-11.61, 0.4, 33.75], [-9.63, -0.19, 32.12], [-11.56, 0.39, 31.56], [-3.31, 3.55, 29.87], [-11.52, 0.44, 27.09], [-9.64, -0.27, 27.41], [-6.25, 0.67, 44.65], [-8.17, 1.25, 44.08], [-7.73, -0.77, 42.3], [-8.18, 1.26, 40.51], [-6.24, 0.67, 40.0], [-8.21, 1.26, 38.38], [-6.27, 0.68, 37.86], [-7.76, -0.76, 36.06], [-6.27, 0.68, 34.27], [-8.21, 1.26, 33.75], [-6.24, 0.67, 32.12], [-8.19, 1.27, 31.62], [-7.74, -0.75, 29.83], [-8.17, 1.22, 28.05], [-6.24, 0.71, 27.54]], "largest_force_eV_per_A": 0.07}, "run_times": ["structure search with the learned potential PET-MAD and D3 (190 atoms): 232 s on 16 vCPUs (Intel Xeon).", "r²SCAN+rVV10 potentials and edges of a bulk crystal in our DFT code, 2 runs (5 to 10 atoms): 5 to 7 s each on 16 vCPUs (AMD EPYC, Intel Xeon).", "HSE06 band edges of a bulk crystal in our DFT code, 2 runs (5 to 10 atoms): 7 to 10 s each on 16 vCPUs (AMD EPYC).", "r²SCAN+rVV10 relaxation of a slab in our DFT code, 3 runs (90 to 190 atoms): 61 to 2,391 s each on 16 vCPUs (Intel Xeon).", "r²SCAN+rVV10 single point of a slab in our DFT code, 3 runs (90 to 190 atoms): 39 to 190 s each on 16 vCPUs (AMD EPYC, Intel Xeon)."]}